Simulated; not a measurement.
{"series": "Single impacts of Ar on amorphous SiO₂ with 4.1 Si–CH₃ per nm², along the normal, aimed at point 1 of an evenly scattered sequence", "what_changes": "the impact's energy", "about": "These values are gathered from the members' own records, and the series may have further members that aren't given here. A pair of members is compared in the methods that have both. The methods disagree on it if two put it in opposite orders, each by more than any stated margin, and it's otherwise too close to tell if one is within that margin. Signs are counted likewise. A percentage is null where the mean size is within the margin. Agreement between methods doesn't show that they're right.", "quantities": [{"quantity": "the share of its energy that the projectile takes away, in %", "methods_and_checks": ["Each value is from one trajectory of a neutral atom into a slab at rest, by Born–Oppenheimer dynamics in VASP in the functional that is named. It hasn't been checked against measurements. The periodic cells are small, which can change what leaves and the damage. Such cells were tested against much larger ones with Ar, on a learned potential. Where either cell lost an atom off its top, both lost as many in about 70%. The counts of broken bonds differed by 28% of their mean. Bonds are judged by distance."], "members": [{"member": "15 eV", "note": "In r²SCAN: The Ar hasn't left by the end, when it's 0.1 Å beneath the host's top, with 0.2 eV of kinetic energy. Once relaxed it lies 0.5 Å beneath the host's top, 3.26 Å from the nearest H. Nothing leaves within 542 fs. Once relaxed, atoms of the slab that have moved by over 1 Å: 2 C and 14 H (the deepest began 1.2 Å beneath the host's top), of which 6 took a like atom's place (6 with no change of bonds, as when a group turns). The furthest move is 2.66 Å. Bonds between its remaining atoms that are broken: none. New ones: none. Its own record lists a doubt."}, {"member": "25 eV", "note": "In r²SCAN: The Ar is reflected, and keeps 1.14 eV (4.6% of its energy). Nothing else leaves within 575 fs. No bond is left broken or new. Its own record lists a doubt.", "r²SCAN": 4.6}, {"member": "35 eV", "note": "In r²SCAN: The Ar is reflected, and keeps 1.11 eV (3.2% of its energy). Nothing else leaves within 485 fs. No bond is left broken or new. Its own record lists a doubt.", "r²SCAN": 3.2}, {"member": "50 eV", "note": "In r²SCAN: The Ar goes right through the slab, and keeps 3.04 eV (6.1% of its energy). Nothing else leaves within 342 fs. No bond is left broken or new. Its own record lists a doubt."}]}, {"quantity": "the projectile's greatest depth beneath the host's highest atom, in Å", "methods_and_checks": ["Each value is from one trajectory of a neutral atom into a slab at rest, by Born–Oppenheimer dynamics in VASP in the functional that is named. It hasn't been checked against measurements."], "members": [{"member": "15 eV", "note": "Its own record lists a doubt.", "r²SCAN": 0.17}, {"member": "25 eV", "note": "Its own record lists a doubt.", "r²SCAN": 3.87}, {"member": "35 eV", "note": "Its own record lists a doubt.", "r²SCAN": 4.56}, {"member": "50 eV", "note": "It goes right through the slab. Its own record lists a doubt."}]}, {"quantity": "the greatest kinetic energy of any of the slab's atoms, in eV", "methods_and_checks": ["Each value is from one trajectory of a neutral atom into a slab at rest, by Born–Oppenheimer dynamics in VASP in the functional that is named. It hasn't been checked against measurements."], "members": [{"member": "15 eV", "note": "Its own record lists a doubt.", "r²SCAN": 2.53}, {"member": "25 eV", "note": "Its own record lists a doubt.", "r²SCAN": 4.09}, {"member": "35 eV", "note": "Its own record lists a doubt.", "r²SCAN": 5.2}, {"member": "50 eV", "note": "Its own record lists a doubt.", "r²SCAN": 6.18}]}, {"quantity": "the potential energy at the step with the greatest force on the projectile, in eV", "methods_and_checks": ["Single points in VASP on structures from one r²SCAN trajectory for each member, counted from the slab at rest and the projectile far away. All the methods share those structures, and what an impact leaves is partly chance, so their agreement doesn't make a jump between members a trend. No such energy has been checked against a measurement."], "members": [{"member": "15 eV", "note": "Its own record lists a doubt.", "r²SCAN": 5.44, "r²SCAN+rVV10": 5.32, "PBEsol": 5.06, "RPBE": 6.03}, {"member": "25 eV", "note": "Its own record lists a doubt.", "r²SCAN": 10.72, "r²SCAN+rVV10": 10.51, "PBEsol": 10.06, "RPBE": 11.44}, {"member": "35 eV", "note": "Its own record lists a doubt.", "r²SCAN": 10.95, "r²SCAN+rVV10": 10.75, "PBEsol": 10.27, "RPBE": 11.7}, {"member": "50 eV", "note": "Its own record lists a doubt.", "r²SCAN": 10.43, "r²SCAN+rVV10": 10.23, "PBEsol": 9.79, "RPBE": 11.25}], "agreement": {"margin": 0.2, "all methods": {"on_each_member's_sign": {"agree": 4, "disagree": 0}, "on_each_pair's_order": {"agree": 5, "disagree": 0, "too_close_to_tell": 1}}, "r²SCAN+rVV10 against r²SCAN": {"on_each_member's_sign": {"agree": 4, "disagree": 0}, "on_each_pair's_order": {"agree": 6, "disagree": 0}, "mean_difference": -0.182, "mean_absolute_difference_as_percent_of_the_mean_size": 1.9, "mean_absolute_difference_in_changes_between_members_as_percent_of_their_mean_size": 1.6}, "PBEsol against r²SCAN": {"on_each_member's_sign": {"agree": 4, "disagree": 0}, "on_each_pair's_order": {"agree": 6, "disagree": 0}, "mean_difference": -0.59, "mean_absolute_difference_as_percent_of_the_mean_size": 6.3, "mean_absolute_difference_in_changes_between_members_as_percent_of_their_mean_size": 5.5}, "RPBE against r²SCAN": {"on_each_member's_sign": {"agree": 4, "disagree": 0}, "on_each_pair's_order": {"agree": 5, "disagree": 0, "too_close_to_tell": 1}, "mean_difference": 0.72, "mean_absolute_difference_as_percent_of_the_mean_size": 7.7, "mean_absolute_difference_in_changes_between_members_as_percent_of_their_mean_size": 4.3}}}]}